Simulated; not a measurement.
{"series": "Adsorption of RuCp2 on anatase TiO₂(001)", "what_changes": "how the surface is ended", "about": "These values are gathered from the members' own records, and the series may have further members that aren't given here. A pair of members is compared in the methods that have both. The methods disagree on it if two put it in opposite orders, each by more than any stated margin, and it's otherwise too close to tell if one is within that margin. Signs are counted likewise. A percentage is null where the mean size is within the margin. Agreement between methods doesn't show that they're right.", "quantities": [{"quantity": "adsorption energy, in eV", "methods_and_checks": ["Plane-wave PAW DFT, with one adsorbate in a periodic slab's cell. A learned potential proposed the poses, r²SCAN+rVV10 relaxed the best, and the other functionals took its lowest structure, which they relaxed again on metals and left as it was elsewhere, so another form may be lower in them. Each value is for the lowest structure found in which the adsorbate stays whole, counted from the clean slab and the free adsorbate, and is negative for binding. A member that reacted in every start, or in effect in its lowest structure, is missing. Reactions weren't searched for and no barrier was calculated, so a member with no remark on a lower product may be only metastable too. Members can also differ in their cell, as each one's coverage shows, and unlike surfaces in their slab's thickness and in how fully they're ended."], "members": [{"member": "bare anatase TiO₂(001)", "note": "0.8 per nm²; C bonded to the surface's Ti at 2.47 Å, with 1 Ti–O bond of the slab opened; counted from a metastable form of the clean slab; its class is unchecked against measurements", "r²SCAN+rVV10": -0.8, "rev-vdW-DF2": -0.63, "RPBE-D3": -0.77, "HSE06-D3": -1.02, "ωB97M-V": -0.82}, {"member": "fluorinated anatase TiO₂(001), with 4.7 terminal F per nm²", "note": "0.8 per nm²; C bonded to the surface's Ti at 2.53 Å; its class is unchecked against measurements", "r²SCAN+rVV10": -0.85, "rev-vdW-DF2": -0.6, "RPBE-D3": -0.55, "HSE06-D3": -0.71, "ωB97M-V": -0.76}, {"member": "hydroxylated anatase TiO₂(001), with 4.7 terminal OH per nm²", "note": "0.8 per nm²; Ru partly bonded to the surface's H at 2.39 Å; its class is unchecked against measurements", "r²SCAN+rVV10": -0.78, "rev-vdW-DF2": -0.67, "RPBE-D3": -0.83, "HSE06-D3": -0.86, "ωB97M-V": -0.76}], "agreement": {"margin": 0.05, "all methods": {"on_each_member's_sign": {"agree": 3, "disagree": 0}, "on_each_pair's_order": {"agree": 0, "disagree": 2, "too_close_to_tell": 1}}, "rev-vdW-DF2 against r²SCAN+rVV10": {"on_each_member's_sign": {"agree": 3, "disagree": 0}, "on_each_pair's_order": {"agree": 0, "disagree": 1, "too_close_to_tell": 2}, "mean_difference": 0.177, "mean_absolute_difference_as_percent_of_the_mean_size": 21.8, "mean_absolute_difference_in_changes_between_members_as_percent_of_their_mean_size": null}, "RPBE-D3 against r²SCAN+rVV10": {"on_each_member's_sign": {"agree": 3, "disagree": 0}, "on_each_pair's_order": {"agree": 0, "disagree": 1, "too_close_to_tell": 2}, "mean_difference": 0.0933, "mean_absolute_difference_as_percent_of_the_mean_size": 15.6, "mean_absolute_difference_in_changes_between_members_as_percent_of_their_mean_size": null}, "HSE06-D3 against r²SCAN+rVV10": {"on_each_member's_sign": {"agree": 3, "disagree": 0}, "on_each_pair's_order": {"agree": 0, "disagree": 1, "too_close_to_tell": 2}, "mean_difference": -0.0533, "mean_absolute_difference_as_percent_of_the_mean_size": 18.1, "mean_absolute_difference_in_changes_between_members_as_percent_of_their_mean_size": null}, "ωB97M-V against r²SCAN+rVV10": {"on_each_member's_sign": {"agree": 3, "disagree": 0}, "on_each_pair's_order": {"agree": 0, "disagree": 0, "too_close_to_tell": 3}, "mean_difference": 0.03, "mean_absolute_difference_as_percent_of_the_mean_size": 5.3, "mean_absolute_difference_in_changes_between_members_as_percent_of_their_mean_size": null}}}]}